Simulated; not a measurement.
{"film": "amorphous In–Ga–Zn oxide (In:Ga:Zn = 1:3:6)", "defect": "one F in place of an O", "series": "F atoms in place of O in amorphous In–Ga–Zn oxide (In:Ga:Zn = 1:3:6), from site to site", "method": "Plane-wave PAW DFT in our DFT code, at the one k-point (¼, ¼, ¼) and at the film's own fixed lattice. r²SCAN found the structures, with the middle of a smooth cutoff at 330 eV in the searches and then at 540 eV. HSE06, DD-PBE0 and HISS are single points at those structures, at 510 eV. DD-PBE0 has 1/ε∞ = 0.288 of exact exchange, by the film's calculated ε∞, and HISS is a double range-separated hybrid. An even number of electrons was relaxed without spin, and then tested for a lower magnetic state in r²SCAN, but not in the hybrids. \"HSE06, relaxed\" is no single point, but has each structure converged again in HSE06. At each charge DFT relaxed starting structures about the site. Where a first round of those gave a form of the wanted sort, with an even number of electrons, a learned potential proposed more. The lowest form of that sort was taken, which needn't be the lowest in the cell. Where hops were searched, it then settled, step by step, into any lower minimum that it reaches with its charge kept, either over less than 0.2 eV or, if that minimum is no hop away, by a way no higher than its lowest hop. The film wasn't annealed about it. At +1 it's the ion F⁻ at the chosen O's site, or within 2.5 Å of it. At −1, r²SCAN searched for a form that traps two further electrons on metals, of which one lies within 4.2 Å of that site or of the ion. Where there is none, or the level (+1/−1) lies over the conduction edge, it's a shallow donor as far as this search shows, and any such trap is at most metastable. Its starts had the ion at or beside its site, so that form and level are for an ion that has had no time to diffuse away. Parting into a neutral vacancy and a distant ion is often lower, and is estimated apart, where both were calculated. That adds the vacancy's formation energy to that of the added ion that is its cell's lowest in r²SCAN, with no interaction or barrier. Charge 0 wasn't searched, since all three traps of one electron that we tested gave it to the band in a larger cell. A hop moves the defect by over 1.5 Å, or changes which anions are bonded to each other. It keeps its charge all the way, and in r²SCAN has a barrier back of at least 0.15 eV. Ways on which the charge leaves for a band weren't aimed at, and don't count. A move of under 2.5 Å counts only if the ion both loses a metal and gains one. Changing places with an O was hardly searched. A hop may only cross the void that it's in, and leaving that can take several times as much, so the lowest doesn't show how mobile it is. Its hops were aimed at places between the film's atoms. Most leave its own site vacant, though an O may move in. Those by way of a second vacancy, which may be far lower, weren't searched. A hop's barrier is r²SCAN's highest saddle over the start, with no zero-point energy or correction for images. Where it has several, those within 0.1 eV of that one were tested too, and some lower ones, as where its prefactor is large. Its rate adds the waiting time over any of them that lengthens the wait by a quarter or more in some method. An untested one may still be the slowest. A rate is along that one way, and counts no time in any minimum but the start. A hop's end may fall further. A single hop may be undone, so these aren't the activation energies of diffusion. Climbing-image nudged elastic bands (NEBs) ran towards the likeliest neighbouring minima. A saddle was sought at each hump, and any that converged was relaxed down both sides, until saddles, or NEBs with no hump, joined the two ends, or a few rounds had run. The lowest hops found are given, with each sort of end in turn. Rates are from harmonic transition-state theory with quantum modes and no thermal expansion, times Skodje and Truhlar's tunnelling factor for a parabolic barrier. A prefactor is one saddle's rate divided by exp(−barrier/kT), so it includes the zero-point energy, which the barrier leaves out. Every method's rate has r²SCAN's prefactor, in which any other mode within 15 cm⁻¹ of zero counts as 15. The modes are the whole cell's, at the lower cutoff. Structures and charges are r²SCAN's. A way that was still unjoined after a few rounds of NEBs was dropped, unless those put it under every joined hop, in which case more were run. In, Ga and Zn count as bonded to O, F or N within 2.65, 2.35 and 2.5 Å, and to Cl within 0.35 more. Two anions are bonded within 2.1 Å, or 2.3 with Cl. A metal's count of O leaves out an added O₂. Its bond to O is broken or made if it passes that length by 0.15 Å on both sides.", "film's_making": "The film is modelled by 8 cubic, periodic and stoichiometric cells of 154 atoms, with no surface and no hydrogen of their own. A learned potential cooled each from a melt, at 10 K/ps from 1,900 to 700 K, at no pressure. r²SCAN relaxed the cells to zero pressure, though a cube keeps a shear stress of about 1 GPa, and aged them: it put a vacancy (neutral, and +2) or a proton at each O, or a hydride beside each metal atom, relaxed, undid that and relaxed again, and kept any form that was over 0.04 eV lower with no O–O or metal–metal bond. A wider search can still find lower ones. A sputtered or ALD film isn't made so, and its structure may differ.", "known_errors": "At 14 sites of seven such defects in two compositions, r²SCAN's search was repeated with about twice the starts and paths. Two, of F and Cl in an O's place, found lower starts and hadn't ended. Of the others' 14 lowest barriers, eight stayed within 0.05 eV, and six fell, by 3 to 23%, so a lower hop is often missed. Converged again in cells four times as large, in r²SCAN at the lower cutoff, 13 barriers moved by 0.06 eV (root mean square; 4% of their mean), and one of them by about 20%. Another, which moves 26 atoms, didn't converge there. At the same structures, 94 r²SCAN barriers, none of them O₂'s, differed in VASP by 0.05 eV (root mean square; 4% of their mean), and the oxide ion's by 9%. Against the RPA at the same structures, 131 barriers of F, Cl, N₂ and the oxide ion differed by 8% in r²SCAN, 4% in HSE06, 5% in DD-PBE0 and 14% in HISS (root mean squares, over their mean of 1.3 eV). These defects' prefactors weren't tested, and nor was the harmonic approximation.", "lab_check": "We know of no measured barrier or rate that is surely this defect's, so these values are unchecked.", "cell": {"atoms": "In7 Ga21 Zn42 O84", "side_Å": 12.43, "film's_density_g/cm³": 5.44}, "site": "cell 6, site 73 (Ga2Zn2), an O that was chosen at random, apart from its cell's others", "charges": [{"charge": "+1", "start": {"it_is": "a fluoride ion", "its_anions": [{"atom": "F", "its_metals_(and_how_many_O_each_has)": "Ga at 1.91 Å (3 O), Zn at 2.14 Å (3 O), Zn at 2.39 Å (4 O)", "Bader_charge_e": -0.8}]}, "search": "18 relaxations at neighbouring places, 7 NEBs and 6 saddles, some of which may be the same", "hops": [{"hop": "F moves to another place", "its_move_Å": 3.25, "its_metals": {"kept": "Zn", "lost": "GaZn", "gained": "Ga"}, "from_its_site_at_the_start_and_the_end_Å": [0.3, 3.1], "an_O_ends_within_1_Å_of_where_it_was": false, "saddles_on_the_way": 1, "film's_change": {"furthest_move": "F by 3.25 Å", "move_over_0.5_Å": "1 F, 2 O and 3 Zn", "bonds_broken": "3 Zn–O", "bonds_made": "1 Ga–O and 4 Zn–O"}, "saddle": {"its_unstable_mode_moves_most": "F", "its_anions": [{"atom": "F", "its_metals_(and_how_many_O_each_has)": "Ga at 1.95 Å (4 O), Zn at 2.33 Å (4 O)", "Bader_charge_e": -0.81}], "atoms_within_3.5_Å_of_the_moving_F_xyz": "F 0.00 0.00 0.00; Ga 0.82 -1.45 -1.00; Zn 1.50 1.63 -0.72; O 1.75 0.06 -1.77; O -2.47 -0.40 0.52; Ga -1.39 -0.43 2.15; O 0.00 -2.70 0.04; Ga -2.49 0.74 -0.95; O 0.15 0.42 2.77; O 0.82 2.62 0.82; O -1.88 2.44 -1.21; O 0.00 -1.94 -2.75; Ga 0.15 2.27 2.51; Zn -2.23 -2.55 0.49; Zn 0.53 -2.89 1.87", "imaginary_wavenumber_cm⁻¹": 91}, "end": {"it_is": "a fluoride ion", "its_anions": [{"atom": "F", "its_metals_(and_how_many_O_each_has)": "Ga at 1.90 Å (4 O), Zn at 2.22 Å (4 O)", "Bader_charge_e": -0.79}]}, "end_over_the_start_eV": {"r²SCAN": 0.26, "HSE06": 0.41, "DD-PBE0": 0.46, "HISS": 0.63}, "barrier_eV": {"r²SCAN": 1.98, "HSE06": 2.16, "DD-PBE0": 2.19, "HISS": 2.33, "HSE06, relaxed": 2.16}, "barrier's_range_across_methods": {"eV": 0.35, "percent_of_their_mean": 16}, "zero-point_change_eV": -0.04, "rates": {"100 °C": {"prefactor_THz": 130.0, "log10_of_the_rate_per_second": {"r²SCAN": -12.6, "HSE06": -15.0, "DD-PBE0": -15.5, "HISS": -17.4, "HSE06, relaxed": -15.0}, "range_in_decades": 4.8}, "250 °C": {"prefactor_THz": 120.0, "log10_of_the_rate_per_second": {"r²SCAN": -5.0, "HSE06": -6.7, "DD-PBE0": -7.0, "HISS": -8.4, "HSE06, relaxed": -6.7}, "range_in_decades": 3.4}, "400 °C": {"prefactor_THz": 110.0, "log10_of_the_rate_per_second": {"r²SCAN": -0.8, "HSE06": -2.1, "DD-PBE0": -2.3, "HISS": -3.4, "HSE06, relaxed": -2.1}, "range_in_decades": 2.7}}, "notes": ["At the end, relaxing in HSE06 led to another structure, with a move of 1.4 Å, so that has no value."]}], "barriers_of_the_other_hops_that_were_found,_in_r²SCAN_at_the_lower_cutoff_eV": [2.42, 2.48]}], "note_on_the_runs": "A run of rough relaxations has up to four, with the time of all and the steps of the longest.", "run_times": ["rough r²SCAN relaxations of a search, in our DFT code, 5 runs (154 atoms): 509 to 1,511 s each on 4 vCPUs (AMD EPYC, AMD EPYC 9755, Intel Xeon).", "rough r²SCAN bands, with their saddles and descents, in our DFT code, 7 runs (154 atoms): 300 to 9,364 s each on 4 vCPUs (AMD EPYC, AMD EPYC 9755, Intel Xeon).", "r²SCAN saddle search and single point, in our DFT code (154 atoms): 194 s on 8 vCPUs (AMD EPYC).", "single points in HSE06, DD-PBE0, HISS, with the search for lower states, in our DFT code, 2 runs (154 atoms): 36 to 37 s each on one H100.", "HSE06 saddle search and single point, in our DFT code (154 atoms): 26 s on one H100.", "r²SCAN relaxation and single point, in our DFT code (154 atoms): 161 s on 8 vCPUs (AMD EPYC).", "HSE06 relaxation and single point, in our DFT code (154 atoms): 26 s on one H100.", "the whole cell's rough r²SCAN force constants, by finite differences, in our DFT code, 2 runs (154 atoms): 162 to 183 s each on one H100."]}